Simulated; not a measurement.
{"formula": "Y4TiO4Se4", "space_group": "C2/m", "property": "Seebeck coefficient against doping and temperature", "of": {"carriers": "electrons"}, "method": {"name": "Boltzmann equation at a constant relaxation time, on r²SCAN's bands with spin–orbit coupling", "program": "The DFT code and BoltzTraP2 26.3.1", "known_error": "In our tests on 18 doped crystals with gaps under 1 eV in r²SCAN, it missed 76 measured coefficients by 24 μV/K in the median, and nine in ten by under 100. Our checks add no k-points between the lines that a note describes, so a value can occasionally be off by several times what they show, above all where many bands cross near an edge, as in a supercell."}, "notes": ["The undoped values hang on the gap, and the coefficient above all on the assumption that electrons and holes have the same relaxation time. At 300 K they hold only for a perfect crystal, since a real one's defects can outnumber so few carriers.", "Each mass is that of one parabolic band with as many electrons and the same conductivity or Seebeck coefficient. Those are of the electrons alone, and count the undoped crystal's own among them.", "While one sign of carrier conducts, the coefficient depends on how the relaxation time changes with energy, and not on its length. The second set of values has scattering in proportion to the density of states, which in doped crystals missed measurements by more, nearly always falling short, and sometimes had the wrong sign.", "The highest power factor is sought among the dopings of 10¹⁷ to 10²¹ per cm³ that give the coefficient the carriers' own sign, and leave the Fermi level within 0.5 eV of the gap.", "Doping only moves the Fermi level in the static crystal's bands, which is crude at 10²¹ per cm³. Phonon drag and polarons are left out, and whether the crystal can be so doped or so heated isn't calculated."], "caution": "Some of these results are doubtful; see the notes after them.", "structure": {"cell": {"a": 15.686, "b": 3.719, "c": 9.623, "beta": 117.78}, "sites": [["Y", "4i", 0.2227, 0, 0.3284], ["Y", "4i", 0.4745, 0, 0.6688], ["Ti", "2a", 0, 0, 0], ["O", "4i", 0.0519, 0, 0.2223], ["O", "4i", 0.3173, 0, 0.59], ["Se", "4i", 0.1162, 0, 0.6332], ["Se", "4i", 0.3774, 0, 0.9837]], "relaxed_in": "r²SCAN", "starting_structure": "a guess, made by putting other elements into another crystal's structure, and relaxing or resizing it with learned potentials"}, "values": {"net_doping_per_cm3": [1e+18, 1e+19, 1e+20, 1e+21], "seebeck_coefficient_microvolt_per_K": {"300 K": [-555, -359, -177, -9], "600 K": [-481, -424, -229, -25], "900 K": [-164, -293, -248, -40]}, "seebeck_coefficient_with_scattering_by_density_of_states_microvolt_per_K": {"300 K": [-480, -287, -134, -16], "600 K": [-525, -405, -220, -34], "900 K": [-343, -373, -252, -46]}, "seebeck_coefficient_by_axis_microvolt_per_K": {"best conducting": {"300 K": [-562, -366, -182, -9], "600 K": [-527, -429, -232, -26], "900 K": [-266, -343, -252, -40]}, "second": {"300 K": [-488, -292, -107, -5], "600 K": [-17, -347, -162, -16], "900 K": [407, 215, -173, -39]}, "third": {"300 K": [-481, -285, -100, 6], "600 K": [217, -325, -156, 4], "900 K": [398, 295, -126, -9]}}, "conductivity_over_relaxation_time_1e18_per_ohm_m_s": {"300 K": [0.048, 0.48, 4.6, 30], "600 K": [0.055, 0.42, 4.0, 28], "900 K": [0.43, 0.6, 3.6, 26]}, "conductivity_over_relaxation_time_by_axis_1e18_per_ohm_m_s": {"best conducting": {"300 K": [0.13, 1.3, 13, 87], "600 K": [0.15, 1.2, 12, 82], "900 K": [1.1, 1.6, 10, 75]}, "second": {"300 K": [0.013, 0.12, 0.87, 1.4], "600 K": [0.012, 0.063, 0.52, 1.4], "900 K": [0.16, 0.13, 0.38, 1.5]}, "third": {"300 K": [0.0016, 0.015, 0.1, 0.14], "600 K": [0.0021, 0.0076, 0.06, 0.14], "900 K": [0.032, 0.025, 0.045, 0.14]}}, "undoped_seebeck_coefficient_microvolt_per_K": {"300 K": -127, "600 K": -160, "900 K": -141}, "undoped_seebeck_coefficient_with_scattering_by_density_of_states_microvolt_per_K": {"300 K": -319, "600 K": -370, "900 K": -334}, "undoped_seebeck_coefficient_by_axis_microvolt_per_K": {"best conducting": {"300 K": -237, "600 K": -300, "900 K": -249}, "second": {"300 K": 383, "600 K": 504, "900 K": 422}, "third": {"300 K": 794, "600 K": 549, "900 K": 409}}, "undoped_conductivity_over_relaxation_time_1e18_per_ohm_m_s": {"300 K": 2.5e-05, "600 K": 0.032, "900 K": 0.42}, "undoped_conductivity_over_relaxation_time_by_axis_1e18_per_ohm_m_s": {"best conducting": {"300 K": 6.3e-05, "600 K": 0.081, "900 K": 1.1}, "second": {"300 K": 9.8e-06, "600 K": 0.014, "900 K": 0.17}, "third": {"300 K": 2.1e-06, "600 K": 0.0029, "900 K": 0.034}}, "undoped_carriers_of_each_sign_per_cm3": {"300 K": 290000000000000.0, "600 K": 5e+17, "900 K": 7.8e+18}, "fermi_level_above_the_conduction_band_bottom_eV": {"300 K": [-0.1, -0.03, 0.04, 0.24], "600 K": [-0.24, -0.13, -0.01, 0.25], "900 K": [-0.26, -0.22, -0.06, 0.25]}, "conductivity_mass_in_electron_masses": {"300 K": [0.58, 0.59, 0.62, 0.95], "600 K": [0.68, 0.68, 0.7, 1.0], "900 K": [0.76, 0.76, 0.78, 1.1]}, "seebeck_mass_in_electron_masses": {"300 K": [1.6, 1.6, 1.7, null], "600 K": [1.4, 1.4, 1.3, 0.42], "900 K": [1.1, 1.1, 1.1, 0.45]}, "highest_power_factor_over_relaxation_time_1e10_W_per_m_K2_s": {"300 K": 15, "600 K": 23, "900 K": 25}, "doping_at_that_power_factor_per_cm3": {"300 K": 1e+20, "600 K": 2e+20, "900 K": 2e+20}, "seebeck_coefficient_at_that_power_factor_microvolt_per_K": {"300 K": -154, "600 K": -183, "900 K": -190}, "gap_of_these_bands_eV": 0.63}, "ground_state": {"method": "r²SCAN", "program": "dft", "energy_above_hull_meV_per_atom": 0, "magnetic_order": "none"}, "notes_on_the_results": {"notes": ["The undoped crystal's own electrons and holes change the coefficient by 10 μV/K or more up to 10¹⁸ per cm³ at 600 K and up to 10¹⁹ at 900 K, and the second set's often at heavier doping and lower temperature too. Those values hang on the gap, and on giving electrons and holes the same relaxation time. r²SCAN usually makes a gap too narrow. HSE06 gives these bands a gap of 1.18 eV.", "The bands have a gap of 0.63 eV, against a gap of 0.64 eV without spin–orbit coupling.", "Within 0.3 eV of their bottom, the conduction bands have minima at Γ (one valley).", "The sums count the calculated bands' states within 1.2 eV of the band edges, with BoltzTraP2's limit on the Fermi function's argument (fd._FD_XMAX) set to 60. For the second set, our script finds the mean squared velocity at each energy in bins of 0.005 meV, on up to eight randomly shifted k-meshes.", "BoltzTraP2 interpolated the bands from 867 k-points that symmetry leaves distinct, and misses further points near the edges by about 1 meV. The crystal's lattice planes lie up to 8.5 Å apart, so each k-point near a band edge was put on a line of 16 across the zone, at right angles to those planes. As a check, the sums were repeated with lines of half as many, and with a Fourier series that is smoother from one line to the next, each time with other random shifts. That changes the given tables of Seebeck coefficients and conductivities by 2% or less, with a coefficient's size taken as at least 86 μV/K and at most 500. A Seebeck mass is also null where the coefficient is under 10 μV/K in size.", "The values without an axis are for grains of all orientations side by side. In so low a symmetry the axes are the conductivity's principal ones, which are found anew at each doping and temperature. It can conduct under 5% as well along the second and along the third as it does at best, so the coefficient there is of little use, and a few carriers of the other sign can set it.", "The remaining notes are on the crystal's structure and ground state.", "At its size, the gap in r²SCAN is typically 20 to 40% too narrow, by our tests, and can be under half the real one."]}, "run_times": {"this_property": ["r²SCAN+SOC single point with band energies, 3 runs (13 atoms, 81 k-points): from 25 s (bands at 50 k-points) to 84 s (bands at 254 k-points) on 16 vCPUs (AMD EPYC), summing to 2.7 min.", "r²SCAN+SOC single point with band energies, 2 runs (13 atoms, 81 k-points, bands at 225 k-points): 70 s to 1.8 min each on 16 vCPUs (Intel Xeon).", "BoltzTraP2, band interpolation and Boltzmann transport, 3 runs (13 atoms, 8 bands): from 17 s (671 irreducible k-points) to 21 s (867 irreducible k-points) on 4 vCPUs (AMD EPYC), summing to 55 s.", "BoltzTraP2, band interpolation and search for valleys (13 atoms, 8 bands, 423 irreducible k-points): 6 s on 4 vCPUs (AMD EPYC).", "Together these used 93 vCPU-minutes."]}}